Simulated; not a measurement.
{"property": "binding of a point defect to a dislocation", "host": "Nb", "host_structure": "bcc", "dislocation": "1/2⟨111⟩ 71° mixed dislocation", "burgers_vector": "1/2⟨111⟩, 2.83 Å long", "line": "⟨111⟩", "glide_plane": "{110}", "defect": "Bi in place of Nb", "series": ["Substitutes for Nb, and its vacancy, at the 1/2⟨111⟩ 71° mixed dislocation in Nb, by defect", "Bi in place of Nb at the dislocations of Nb, by dislocation", "Substitutional Bi at the 1/2⟨111⟩ 71° mixed dislocation in bcc elements, by host"], "definition": "The defect's energy in the perfect crystal less that at its best place found at the core, each over the same cell without it, so that a positive value means attraction. The defect is defined by the atoms added and removed, and may take any shape.", "cell": "A periodic cell of 414 atoms, 8.5 Å long along the line, has two straight dislocations of opposite sign. Each lies 19 Å from the nearest other, and the cell was strained to cancel its mean normal stresses across the line, which leaves shear stresses of up to 0.2 GPa. One dislocation takes the defect.", "method": "Plane-wave PAW DFT in our DFT code, at 0 K, with no vibrations or spin–orbit coupling. Every run has a cutoff of 330 eV (the middle of its fade, and below the program's default for many elements) and Gaussian smearing of 0.25 eV. PBEsol relaxed the structures, at its own lattice. The values in r²SCAN and RPBE are single points on those, scaled to each one's own volume. Each supercell's energy follows our DFT code's search for lower electronic states, magnetic ones included. The reference is a perfect supercell of 216 atoms with the same length along the line. Forces are under 0.02 eV/Å, with the atoms over 11 Å across the line from the defect held, on a 1×1×2 k-mesh that is shifted by a quarter step. Half-shifted meshes of 2×2×7 and 3×3×7 in the two cells, run from the same moments with no new search, change PBEsol's binding by +0.11 eV, which is added to each method's value. They also decide between places within 0.08 eV.", "search": "At the core the learned potential PET-MAD made 32 relaxations, from unlike sites and from random leaps. DFT relaxed 4 structures: the lowest of those and some sites picked for their strain or bonding. The perfect crystal was searched likewise, with 1 in DFT.", "known_errors": "This kind of calculation narrowly missed its check against measurements. r²SCAN gave 9 of 13 bindings within a factor of 1.5 (median error 18%), while H in Al, N in Fe, O in Ta and Ag in Al were 36 to 70% too weak. Differences between like cases had 13 of 16 signs right, but a median error of 53%, where 50% was allowed. That covers only the hosts Al, Fe, Ni, Cu, Ag, Ta and W. In a test with embedded-atom potentials, this cell bound a vacancy 14% more strongly in W and 15% more strongly in Fe than a cell over twice as wide. In 5 DFT repeats, a line at least half as long again changed the binding by 0.015 eV (3%) on average. In 11 random cases, a search twice as wide and from another seed changed none by over 0.03 eV (3%). On nine bindings in Al, Cu, Mo and W, eight of them in smaller cells, r²SCAN in VASP differed by 0.012 eV (2%) on average, and by at most 0.035 eV (9%). On 27 in Al, Nb and Ta it differed by 0.029 eV (4%) on average, and most for Fe, whose moments differed too: by 0.12 eV (14%) in Ta, and by 0.23 eV in Nb, where our DFT code found no binding. In 58 tests of r²SCAN, PBEsol and RPBE on small cells, these settings gave forces within 0.5% of those at 600 eV with the default cores.", "binding_energy_eV": {"PBEsol": 0.2, "r²SCAN": 0.11, "RPBE": 0.24}, "agreement": "All find attraction. They span 0.13 eV, or 71% of their mean size.", "by_place": {"about": "PBEsol's binding at each unlike place that it relaxed, on the relaxations' mesh, plus the finer meshes' change of the best place's binding. So the other rows can be 0.1 eV off.", "columns": ["x from the core's middle (Å)", "y", "the clean site's volume (% over the crystal's)", "nearest atoms", "binding (eV)"], "rows": [[1.5, 1.9, 10.0, "13 Nb at 2.89–3.54 Å", 0.2], [0.0, 4.0, 3.4, "14 Nb at 2.89–3.41 Å", 0.03], [14.1, 0.1, -0.1, "14 Nb at 2.89–3.30 Å", -0.04, "between the dislocations"], [1.2, -0.6, -4.1, "12 Nb at 2.73–3.32 Å", -0.24]]}, "structures_in_PBEsol": {"about": "Of the main states. Atoms are given in Å from the guest, with z along the line, and at the core y normal to {110}. The crystal's nearest neighbours are 2.83 Å apart. A Löwdin charge depends on its basis, and suits only a comparison of the two places.", "clean_core": {"atoms_unlike_the_crystal's_by_common_neighbour_analysis_in_2.83_ang_of_line": {"other": 4}}, "at_the_core": {"ang_from_the_core's_middle": 2.4, "side": "away from the extra half-plane (stretched)", "clean_site's_Voronoi_volume_percent_over_the_crystal's": 10.0, "nearest_atoms": "13 Nb at 2.89–3.54 Å", "ang_off_its_site": 0.09, "host_atoms_that_moved_over_0.3_bonds": 0, "Lowdin_charge_e": -0.11, "moment_added_to_the_cell_muB": 0.0, "atoms": ["Bi 0.00 0.00 0.00", "Nb 0.01 -0.03 -2.89", "Nb -1.58 2.27 0.89", "Nb 1.40 2.35 -0.98", "Nb -0.25 -2.57 1.36", "Nb 0.03 -0.08 2.92", "Nb -0.28 -2.57 -1.49", "Nb 3.01 0.12 1.09", "Nb 1.33 2.25 1.90", "Nb 2.19 -2.33 -0.63", "Nb -1.50 2.19 -1.99", "Nb -3.16 -0.04 -1.20", "Nb 2.98 0.14 -1.78", "Nb -3.13 -0.04 1.66", "Nb -2.66 -2.57 0.42", "Nb 2.17 -2.36 2.22"]}, "in_the_perfect_crystal": {"nearest_atoms": "14 Nb at 2.89–3.29 Å", "ang_off_its_site": 0.0, "host_atoms_that_moved_over_0.3_bonds": 0, "Lowdin_charge_e": -0.06, "moment_added_to_the_cell_muB": 0.0, "atoms": ["Bi 0.00 0.00 0.00", "Nb 0.00 0.00 -2.89", "Nb 0.00 0.00 2.89", "Nb 1.39 -2.40 -0.97", "Nb -1.39 2.40 0.97", "Nb 2.77 0.00 0.98", "Nb -2.77 0.00 -0.98", "Nb -1.39 -2.40 0.98", "Nb 1.39 2.40 -0.98", "Nb 2.68 0.00 -1.89", "Nb -2.68 0.00 1.89", "Nb -1.34 -2.32 -1.89", "Nb 1.34 2.32 1.89", "Nb 1.34 -2.32 1.90", "Nb -1.34 2.33 -1.90"]}}, "run_times": ["PBEsol relaxation of the host alone in the dipole's cell, with a search for lower electronic states, in our DFT code (414 atoms): 89 s on one H100.", "a search of a defect's sites and shapes, with the learned potential PET-MAD, 2 runs (216 to 414 atoms): 72 to 101 s each on 16 vCPUs (AMD EPYC 9755, Intel Xeon).", "PBEsol relaxation of the defect in the dipole's cell, with a search for lower electronic states, in our DFT code, 4 runs (414 atoms): 82 to 97 s each on one H100.", "PBEsol single point of the host alone in the dipole's cell, on a finer mesh, in our DFT code (414 atoms): 35 s on one H100.", "PBEsol single point of the defect in the dipole's cell, on a finer mesh, in our DFT code (414 atoms): 32 s on one H100.", "r²SCAN single point of the defect in the dipole's cell, with a search for lower electronic states, in our DFT code (414 atoms): 143 s on one H100.", "r²SCAN single point of the host alone in the dipole's cell, with a search for lower electronic states, in our DFT code (414 atoms): 125 s on one H100.", "RPBE single point of the defect in the dipole's cell, with a search for lower electronic states, in our DFT code (414 atoms): 74 s on one H100.", "RPBE single point of the host alone in the dipole's cell, with a search for lower electronic states, in our DFT code (414 atoms): 71 s on one H100.", "PBEsol relaxation of the host alone in the perfect supercell, with a search for lower electronic states, in our DFT code (216 atoms): 707 s on 16 vCPUs (AMD EPYC).", "PBEsol relaxation of the defect in the perfect supercell, with a search for lower electronic states, in our DFT code (216 atoms): 27 s on one H100.", "PBEsol single point of the host alone in the perfect supercell, on a finer mesh, in our DFT code (216 atoms): 22 s on one H200.", "PBEsol single point of the defect in the perfect supercell, on a finer mesh, in our DFT code (216 atoms): 20 s on one H100.", "r²SCAN single point of the defect in the perfect supercell, with a search for lower electronic states, in our DFT code (216 atoms): 42 s on one H100.", "r²SCAN single point of the host alone in the perfect supercell, with a search for lower electronic states, in our DFT code (216 atoms): 1,597 s on 16 vCPUs (AMD EPYC).", "RPBE single point of the defect in the perfect supercell, with a search for lower electronic states, in our DFT code (216 atoms): 26 s on one H100.", "RPBE single point of the host alone in the perfect supercell, with a search for lower electronic states, in our DFT code (216 atoms): 891 s on 16 vCPUs (AMD EPYC)."]}